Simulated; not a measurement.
{"material": "I4/m CsAgO(110) on P6₃mc GaN(11-20)", "family": "junctions of semiconductors and insulators", "design": {"substrate": "GaN", "film": "CsAgO", "fit": 1}, "method": "One abrupt interface between two stoichiometric slabs in vacuum, at 0 K, with the film strained to the substrate. Indices are on the axes of each space group's standard setting. Each crystal was relaxed beforehand in r²SCAN+rVV10 in VASP. The learned potential PET-MAD ranked its faces and endings, and with D3 chose the arrangement, and but for magnetic metals and some other magnets set the film's thinning and inner displacements and each slab's far face, which DFT holds as they are. r²SCAN+rVV10 in our DFT code (PAW, 480 eV, dipole correction) relaxed up to 6 Å on each side of the interface, and the same atoms of each slab alone, for up to three pairs of endings. The values are those of the pair with the highest work of separation less the cost of its two cuts, which is the potential's less what the bare slabs gain in DFT. Band edges are those of the unstrained bulk crystals in HSE06, plus any spin–orbit shift from r²SCAN in VASP, lined up by the atoms' potentials in each slab's middle, and followed to the interface along any field there.", "check_against_measurements": {"summary": "The valence offsets were compared with published measurements on 103 pairs, whatever face was measured, and the conduction offsets on 40, many of them derived from measured gaps. They were 0.91 and 0.93 eV off (root mean square). Half of the valence offsets were within 0.38 eV, but 19 missed by over 1 eV, and the worst by 3.9 eV. Sorted afterwards, those with a face that is said to be made neutral by a partly filled plane, or with a warning of a field, did no better than predicting no change, and those with a gap of over 6 eV were about 1.2 eV off. The work and the dipole are unchecked. About a fifth of the library was added after this comparison: most of its magnets, ordered alloys and semimetals, every crystal of over 24 atoms, and those with Pr, Nd or a noble gas.", "properties": {"valence offset": {"bar": "missed, with a mean error in a change of 0.92 eV, against a bar of 0.35 and 1.76 for predicting no change", "least_change_taken_as_resolved": "0.95 eV"}, "conduction offset": {"bar": "missed, with a mean error in a change of 0.70 eV, against a bar of 0.35 and 1.42 for predicting no change", "least_change_taken_as_resolved": "0.95 eV"}}}, "known_limit": "Our DFT code often warns that a k-mesh, which is shifted off Γ, lacks the crystal's symmetry. For 107 bulk crystals with that warning, the HSE06 gaps were within 0.1 eV of VASP's. Its effect on the slabs is untested.", "warnings": ["Nothing tests how far the two crystals would react in time, or whether this interface could be grown. Other faces, endings or oxygen contents can give very different values."], "substrate": {"formula": "GaN", "space_group": "P6_3mc", "lattice_lengths_A": [3.182, 3.182, 5.183], "face": "(11-20)", "cells_in_the_ending": 1, "outer_planes_before_relaxing": "Ga₂N₂, Ga₂N₂ at 1.6 Å", "on_the_relaxed_bare_face": "each element's outermost atom lies at a depth of 0.0 Å for N and 0.2 Å for Ga", "hse06_gap_eV": 3.2, "r2scan_rvv10_gap_without_spin_orbit_coupling_eV": 2.32, "spin_orbit_coupling_included": true, "bare_ionisation_energy_eV": 6.63, "bare_electron_affinity_eV": 3.43}, "film": {"formula": "CsAgO", "space_group": "I4/m", "lattice_lengths_A": [10.12, 10.12, 6.149], "face": "(110)", "cells_in_the_ending": 1, "outer_planes_before_relaxing": "Cs₂AgO₂, Ag₂ at 2.2 Å", "on_the_relaxed_bare_face": "each element's outermost atom lies at a depth of 0.0 Å for Cs, 0.3 Å for Ag and 0.3 Å for O", "note": "The lattice lengths are the unstrained crystal's, and the bare levels the strained film's.", "hse06_gap_eV": 2.73, "r2scan_rvv10_gap_without_spin_orbit_coupling_eV": 1.8, "spin_orbit_coupling_included": true, "bare_ionisation_energy_eV": 3.72, "bare_electron_affinity_eV": 0.98}, "fit": "2 cells of CsAgO(110) on 3 of GaN(11-20), with [1-11] along [1-101], in 85.7 Å² and 216 atoms; the film is strained by +0.6% and −3.2% in the plane and +1.2% along its normal", "values": {"valence_offset_eV": 0.64, "conduction_offset_eV": 0.18, "work_of_separation_J_per_m2": 0.59, "shortest_distance_across_A": 1.9, "interface_dipole_eV": -2.27, "alignment": "staggered (type II), with the lower conduction edge in GaN and the higher valence edge in CsAgO"}, "standard_errors": {}, "definitions": {"valence_offset_eV": "The film's valence edge less the substrate's.", "conduction_offset_eV": "The film's conduction edge less the substrate's.", "work_of_separation_J_per_m2": "The energy to part the interface into two relaxed slabs, with the film still strained.", "shortest_distance_across_A": "The shortest distance between an atom of the substrate and one of the film.", "interface_dipole_eV": "How far joining raises the film's levels against the substrate's, from where a common vacuum level puts them."}, "search": ["the learned potential PET-MAD, with D3's dispersion, relaxed 32 placings, and has a work of separation of 0.60 J/m² for this one", "GaN ends, before relaxing and in one cell of its face, in Ga₂N₂, Ga₂N₂ at 1.6 Å", "CsAgO ends, before relaxing and in one cell of its face, in Cs₂AgO₂, Ag₂ at 2.2 Å"], "other_endings": [], "bonding": "shortest distance across 1.90 Å (O–Ga, the film's atom first); contacts within 1.17 times their covalent radii and 0.7 Å of both atoms' shortest: O–Ga 1.2 per nm² at 1.90 Å, Ag–Ga 2.3 per nm² at 2.95–3.03 Å, Cs–N 5.8 per nm² at 3.05–3.66 Å, Cs–Ga 4.7 per nm² at 3.44–3.57 Å", "structure": {"cell_A": [[5.183, 5.512, 0.0], [-10.366, 5.512, 0.0], [0.0, 0.0, 53.76]], "symbols": "Ga Ga N N Ga Ga N N Ga Ga N N Ga Ga N N Ga Ga N N Ga Ga N N Ga Ga N N Ga Ga N N Ga Ga N N Ga Ga N N Ga Ga N N Ga Ga N N Ga Ga N N Ga Ga N N Ga Ga N N Ga Ga N N Ga Ga N N Ga Ga N N Ga Ga N N Ga Ga N N Ga Ga N N Ga Ga N N Ga Ga N N Ga Ga N N Ga Ga N N Ga Ga N N Ga Ga N N Ga Ga N N Ga Ga N N Ga Ga N N Ga Ga N N Ga Ga N N Ga Ga N N Ga Ga N N Ga Ga N N Ga Ga N N Cs Cs O Ag O Ag Ag O Ag O Cs Cs Cs Cs O Ag O Ag Ag O Ag O Cs Cs Cs Cs O Ag O Ag Ag O Ag O Cs Cs Cs Cs O Ag O Ag Ag O Ag O Cs Cs Cs Cs O Ag O Ag Ag O Ag O Cs Cs Cs Cs O Ag O Ag Ag O Ag O Cs Cs", "substrate_atoms": 144, "positions_from_the_learned_potential_A": [[-0.13, 6.24, 7.43], [-7.9, 4.78, 7.43], [-1.93, 6.45, 7.2], [-4.52, 10.09, 7.2], [-5.18, 3.65, 8.75], [-2.59, 7.37, 8.75], [-1.95, 9.19, 8.79], [-4.54, 7.35, 8.79], [-0.01, 6.42, 10.41], [-7.78, 4.6, 10.41], [-1.96, 6.44, 10.38], [-4.55, 10.09, 10.38], [-5.18, 3.67, 11.98], [-2.59, 7.35, 11.98], [-1.95, 9.19, 11.98], [-4.54, 7.35, 11.98], [-0.0, 6.43, 13.57], [-7.77, 4.59, 13.57], [-1.95, 6.43, 13.57], [-4.54, 10.11, 13.57], [-5.18, 3.67, 15.16], [-2.59, 7.35, 15.16], [-1.95, 9.19, 15.16], [-4.54, 7.35, 15.16], [-0.0, 6.43, 16.75], [-7.77, 4.59, 16.75], [-1.95, 6.43, 16.75], [-4.54, 10.11, 16.75], [-5.18, 3.67, 18.34], [-2.59, 7.35, 18.34], [-1.95, 9.19, 18.34], [-4.54, 7.35, 18.34], [-0.01, 6.44, 19.92], [-7.77, 4.59, 19.94], [-1.96, 6.45, 19.96], [-4.54, 10.11, 19.92], [-5.19, 3.68, 21.49], [-2.6, 7.36, 21.58], [-1.96, 9.2, 21.54], [-4.55, 7.33, 21.53], [-0.03, 6.41, 23.12], [-7.77, 4.58, 23.19], [-1.96, 6.47, 23.21], [-4.54, 10.09, 23.1], [-5.34, 3.47, 24.42], [-2.62, 7.4, 24.89], [-1.94, 9.22, 24.75], [-4.52, 7.33, 24.72], [-5.31, 6.24, 7.43], [2.46, 4.78, 7.43], [-7.12, 6.45, 7.2], [0.66, 4.57, 7.2], [-5.18, 9.17, 8.75], [-7.77, 7.37, 8.75], [3.23, 3.68, 8.79], [0.64, 1.84, 8.79], [-5.19, 6.42, 10.41], [2.59, 4.6, 10.41], [-7.14, 6.44, 10.38], [0.63, 4.58, 10.38], [-5.18, 9.19, 11.98], [-7.77, 7.35, 11.98], [3.23, 3.67, 11.98], [0.64, 1.84, 11.98], [-5.18, 6.43, 13.57], [2.59, 4.59, 13.57], [-7.14, 6.43, 13.57], [0.64, 4.59, 13.57], [-5.18, 9.19, 15.16], [-7.77, 7.35, 15.16], [3.23, 3.67, 15.16], [0.64, 1.84, 15.16], [-5.18, 6.43, 16.75], [2.59, 4.59, 16.75], [-7.14, 6.43, 16.75], [0.64, 4.59, 16.75], [-5.18, 9.19, 18.34], [-7.77, 7.35, 18.34], [3.23, 3.67, 18.34], [0.64, 1.84, 18.34], [-5.18, 6.43, 19.93], [2.59, 4.59, 19.92], [-7.13, 6.43, 19.93], [0.64, 4.61, 19.91], [-5.18, 9.17, 21.48], [-7.77, 7.34, 21.51], [3.23, 3.67, 21.5], [0.64, 1.83, 21.51], [-5.17, 6.42, 23.17], [2.59, 4.61, 23.09], [-7.14, 6.43, 23.15], [0.65, 4.6, 23.05], [-5.33, 8.95, 24.41], [-7.9, 7.52, 24.55], [3.23, 3.71, 24.66], [0.64, 1.81, 24.66], [-0.13, 0.73, 7.43], [-2.72, 4.78, 7.43], [3.25, 6.45, 7.2], [-4.52, 4.57, 7.2], [-0.0, 3.65, 8.75], [-2.59, 1.86, 8.75], [-1.95, 3.68, 8.79], [0.64, 7.35, 8.79], [-0.01, 0.91, 10.41], [-2.6, 4.6, 10.41], [3.22, 6.44, 10.38], [-4.55, 4.58, 10.38], [-0.0, 3.67, 11.98], [-2.59, 1.84, 11.98], [-1.95, 3.67, 11.98], [0.64, 7.35, 11.98], [-0.0, 0.92, 13.57], [-2.59, 4.59, 13.57], [3.23, 6.43, 13.57], [-4.54, 4.59, 13.57], [-0.0, 3.67, 15.16], [-2.59, 1.84, 15.16], [-1.95, 3.67, 15.16], [0.64, 7.35, 15.16], [-0.0, 0.92, 16.75], [-2.59, 4.59, 16.75], [3.23, 6.43, 16.75], [-4.54, 4.59, 16.75], [-0.0, 3.67, 18.34], [-2.59, 1.84, 18.34], [-1.95, 3.67, 18.34], [0.64, 7.35, 18.34], [0.01, 0.91, 19.92], [-2.59, 4.61, 19.92], [3.24, 6.43, 19.92], [-4.54, 4.6, 19.92], [-0.01, 3.66, 21.45], [-2.6, 1.85, 21.47], [-1.96, 3.69, 21.52], [0.63, 7.35, 21.52], [0.01, 0.88, 23.11], [-2.59, 4.65, 23.13], [3.24, 6.43, 23.08], [-4.53, 4.59, 23.11], [-0.11, 3.46, 24.34], [-2.71, 2.07, 24.38], [-1.9, 3.7, 24.67], [0.68, 7.32, 24.65], [2.85, 5.67, 46.55], [-3.83, 9.48, 46.56], [-6.37, 8.35, 46.13], [-8.27, 7.58, 46.14], [0.2, 1.3, 46.12], [-6.36, 8.37, 44.08], [0.2, 1.26, 44.08], [-6.39, 8.37, 42.04], [-8.26, 7.57, 42.03], [0.23, 1.26, 42.02], [2.75, 5.64, 41.88], [-3.72, 9.5, 41.87], [-6.32, 8.38, 39.05], [0.16, 1.22, 39.04], [2.68, 5.6, 38.9], [-6.97, 4.8, 38.89], [-3.67, 9.52, 38.88], [2.69, 5.61, 36.85], [-3.67, 9.52, 36.83], [2.68, 5.61, 34.79], [0.81, 4.82, 34.79], [-3.66, 9.53, 34.78], [-6.32, 8.39, 34.64], [0.16, 1.23, 34.63], [2.75, 5.63, 31.81], [-3.73, 9.49, 31.8], [-6.36, 8.36, 31.75], [-8.24, 7.58, 31.77], [0.23, 1.29, 31.79], [-6.32, 8.35, 29.7], [0.3, 1.3, 29.74], [-6.22, 8.33, 27.68], [-8.12, 7.6, 27.54], [0.36, 1.33, 27.74], [3.05, 5.58, 27.14], [-3.68, 9.68, 27.4], [-4.93, 5.67, 46.55], [-1.24, 3.97, 46.56], [-3.78, 2.84, 46.13], [-0.5, 7.58, 46.14], [-2.39, 6.81, 46.12], [-3.77, 2.86, 44.08], [-2.39, 6.78, 44.08], [-3.8, 2.86, 42.04], [-0.49, 7.57, 42.03], [-2.36, 6.77, 42.02], [-5.03, 5.64, 41.88], [-1.13, 3.99, 41.87], [-3.73, 2.87, 39.05], [-2.43, 6.73, 39.04], [-5.1, 5.6, 38.9], [0.8, 4.8, 38.89], [-1.08, 4.01, 38.88], [-5.09, 5.61, 36.85], [-1.08, 4.01, 36.83], [-5.09, 5.61, 34.79], [-6.97, 4.82, 34.79], [-1.07, 4.02, 34.78], [-3.73, 2.88, 34.64], [-2.43, 6.74, 34.63], [-5.03, 5.63, 31.81], [-1.14, 3.98, 31.8], [-3.94, 2.79, 31.71], [-0.63, 7.53, 31.4], [-2.47, 6.77, 30.95], [-3.79, 2.76, 29.65], [-2.23, 6.93, 28.9], [-3.61, 2.75, 27.66], [-0.24, 7.51, 27.09], [-2.2, 6.82, 26.65], [-4.96, 5.68, 27.19], [-1.13, 3.95, 27.59]], "relaxed_positions_A": [[-0.13, 6.24, 7.43], [-7.9, 4.78, 7.43], [-1.93, 6.45, 7.2], [-4.52, 10.09, 7.2], [-5.18, 3.65, 8.75], [-2.59, 7.37, 8.75], [-1.95, 9.19, 8.79], [-4.54, 7.35, 8.79], [-0.01, 6.42, 10.41], [-7.78, 4.6, 10.41], [-1.96, 6.44, 10.38], [-4.55, 10.09, 10.38], [-5.18, 3.67, 11.98], [-2.59, 7.35, 11.98], [-1.95, 9.19, 11.98], [-4.54, 7.35, 11.98], [-0.0, 6.43, 13.57], [-7.77, 4.59, 13.57], [-1.95, 6.43, 13.57], [-4.54, 10.11, 13.57], [-5.18, 3.67, 15.16], [-2.59, 7.35, 15.16], [-1.95, 9.19, 15.16], [-4.54, 7.35, 15.16], [-0.0, 6.43, 16.75], [-7.77, 4.59, 16.75], [-1.95, 6.43, 16.75], [-4.54, 10.11, 16.75], [-5.18, 3.67, 18.34], [-2.59, 7.35, 18.34], [-1.95, 9.19, 18.34], [-4.54, 7.35, 18.34], [-0.01, 6.44, 19.93], [-7.77, 4.59, 19.94], [-1.96, 6.45, 19.96], [-4.54, 10.1, 19.92], [-5.19, 3.68, 21.49], [-2.6, 7.36, 21.58], [-1.96, 9.2, 21.54], [-4.55, 7.33, 21.53], [-0.03, 6.41, 23.12], [-7.77, 4.58, 23.19], [-1.96, 6.46, 23.21], [-4.54, 10.09, 23.1], [-5.33, 3.47, 24.45], [-2.62, 7.39, 24.91], [-1.94, 9.2, 24.75], [-4.52, 7.33, 24.72], [-5.31, 6.24, 7.43], [2.46, 4.78, 7.43], [-7.12, 6.45, 7.2], [0.66, 4.57, 7.2], [-5.18, 9.17, 8.75], [-7.77, 7.37, 8.75], [3.23, 3.68, 8.79], [0.64, 1.84, 8.79], [-5.19, 6.42, 10.41], [2.59, 4.6, 10.41], [-7.14, 6.44, 10.38], [0.63, 4.58, 10.38], [-5.18, 9.19, 11.98], [-7.77, 7.35, 11.98], [3.23, 3.67, 11.98], [0.64, 1.84, 11.98], [-5.18, 6.43, 13.57], [2.59, 4.59, 13.57], [-7.14, 6.43, 13.57], [0.64, 4.59, 13.57], [-5.18, 9.19, 15.16], [-7.77, 7.35, 15.16], [3.23, 3.67, 15.16], [0.64, 1.84, 15.16], [-5.18, 6.43, 16.75], [2.59, 4.59, 16.75], [-7.14, 6.43, 16.75], [0.64, 4.59, 16.75], [-5.18, 9.19, 18.34], [-7.77, 7.35, 18.34], [3.23, 3.67, 18.34], [0.64, 1.84, 18.34], [-5.18, 6.43, 19.94], [2.59, 4.59, 19.92], [-7.13, 6.43, 19.94], [0.64, 4.61, 19.91], [-5.18, 9.17, 21.49], [-7.77, 7.34, 21.53], [3.23, 3.67, 21.5], [0.64, 1.83, 21.5], [-5.17, 6.42, 23.18], [2.6, 4.61, 23.1], [-7.13, 6.43, 23.16], [0.66, 4.6, 23.05], [-5.33, 8.96, 24.43], [-7.89, 7.51, 24.6], [3.23, 3.72, 24.66], [0.64, 1.81, 24.66], [-0.13, 0.73, 7.43], [-2.72, 4.78, 7.43], [3.25, 6.45, 7.2], [-4.52, 4.57, 7.2], [-0.0, 3.65, 8.75], [-2.59, 1.86, 8.75], [-1.95, 3.68, 8.79], [0.64, 7.35, 8.79], [-0.01, 0.91, 10.41], [-2.6, 4.6, 10.41], [3.22, 6.44, 10.38], [-4.55, 4.58, 10.38], [-0.0, 3.67, 11.98], [-2.59, 1.84, 11.98], [-1.95, 3.67, 11.98], [0.64, 7.35, 11.98], [-0.0, 0.92, 13.57], [-2.59, 4.59, 13.57], [3.23, 6.43, 13.57], [-4.54, 4.59, 13.57], [-0.0, 3.67, 15.16], [-2.59, 1.84, 15.16], [-1.95, 3.67, 15.16], [0.64, 7.35, 15.16], [-0.0, 0.92, 16.75], [-2.59, 4.59, 16.75], [3.23, 6.43, 16.75], [-4.54, 4.59, 16.75], [-0.0, 3.67, 18.34], [-2.59, 1.84, 18.34], [-1.95, 3.67, 18.34], [0.64, 7.35, 18.34], [0.01, 0.91, 19.92], [-2.59, 4.61, 19.93], [3.24, 6.43, 19.92], [-4.54, 4.6, 19.92], [-0.01, 3.66, 21.45], [-2.6, 1.85, 21.48], [-1.96, 3.69, 21.51], [0.63, 7.35, 21.51], [0.01, 0.88, 23.11], [-2.59, 4.65, 23.14], [3.24, 6.43, 23.08], [-4.53, 4.59, 23.12], [-0.1, 3.47, 24.35], [-2.71, 2.05, 24.41], [-1.9, 3.69, 24.67], [0.68, 7.32, 24.65], [2.84, 5.68, 46.52], [-3.84, 9.49, 46.52], [-6.38, 8.36, 46.09], [-8.28, 7.59, 46.11], [0.19, 1.3, 46.09], [-6.37, 8.38, 44.05], [0.19, 1.27, 44.04], [-6.4, 8.38, 42.0], [-8.27, 7.58, 41.99], [0.22, 1.27, 41.99], [2.74, 5.64, 41.84], [-3.73, 9.51, 41.84], [-6.33, 8.39, 39.01], [0.15, 1.23, 39.01], [2.67, 5.61, 38.86], [-6.98, 4.81, 38.86], [-3.68, 9.52, 38.85], [2.68, 5.61, 36.81], [-3.68, 9.52, 36.8], [2.67, 5.62, 34.76], [0.8, 4.82, 34.75], [-3.67, 9.53, 34.75], [-6.33, 8.4, 34.6], [0.15, 1.24, 34.6], [2.74, 5.63, 31.77], [-3.74, 9.5, 31.77], [-6.37, 8.37, 31.73], [-8.24, 7.59, 31.74], [0.23, 1.3, 31.76], [-6.32, 8.34, 29.68], [0.31, 1.29, 29.72], [-6.2, 8.31, 27.66], [-8.1, 7.56, 27.54], [0.38, 1.31, 27.72], [3.05, 5.6, 27.2], [-3.66, 9.64, 27.43], [-4.94, 5.68, 46.52], [-1.25, 3.98, 46.52], [-3.79, 2.85, 46.09], [-0.51, 7.59, 46.11], [-2.4, 6.82, 46.09], [-3.78, 2.87, 44.05], [-2.4, 6.78, 44.04], [-3.8, 2.86, 42.0], [-0.5, 7.58, 41.99], [-2.37, 6.78, 41.99], [-5.04, 5.64, 41.84], [-1.14, 4.0, 41.84], [-3.74, 2.88, 39.01], [-2.44, 6.74, 39.01], [-5.11, 5.61, 38.86], [0.79, 4.81, 38.86], [-1.08, 4.01, 38.85], [-5.1, 5.61, 36.81], [-1.09, 4.01, 36.8], [-5.1, 5.62, 34.76], [-6.98, 4.82, 34.75], [-1.08, 4.02, 34.75], [-3.74, 2.89, 34.6], [-2.44, 6.75, 34.6], [-5.04, 5.63, 31.77], [-1.15, 3.99, 31.77], [-3.95, 2.78, 31.69], [-0.64, 7.53, 31.38], [-2.49, 6.76, 30.97], [-3.8, 2.77, 29.64], [-2.22, 6.92, 28.92], [-3.58, 2.78, 27.64], [-0.23, 7.54, 27.11], [-2.18, 6.81, 26.66], [-4.94, 5.66, 27.24], [-1.09, 3.98, 27.6]], "largest_force_eV_per_A": 0.044}, "run_times": ["structure search with the learned potential PET-MAD and D3 (216 atoms): 541 s on 16 vCPUs (AMD EPYC).", "r²SCAN+rVV10 potentials and edges of a bulk crystal in our DFT code, 2 runs (4 to 12 atoms): 6 to 8 s each on 16 vCPUs (AMD EPYC, Intel Xeon).", "HSE06 band edges of a bulk crystal in our DFT code, 2 runs (4 to 12 atoms): 9 to 19 s each on 16 vCPUs (AMD EPYC, Intel Xeon).", "r²SCAN+rVV10 relaxation of a slab in our DFT code, 3 runs (72 to 216 atoms): 45 to 423 s each on 16 vCPUs (AMD EPYC).", "r²SCAN+rVV10 single point of a slab in our DFT code, 3 runs (72 to 216 atoms): 77 to 322 s each on 16 vCPUs (AMD EPYC, Intel Xeon)."]}